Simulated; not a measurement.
{"formula": "PmLuSe3", "space_group": "Cmcm", "property": "effective masses", "method": {"name": "r²SCAN+rVV10 without spin–orbit coupling or phonons, as the bare bands' conductivity masses, averaged over each edge's carriers at 300 K", "program": "Our DFT code and BoltzTraP2 26.3.1", "known_error": "We have no test with 4f electrons in the core, and in our tests against HSE06 with spin–orbit coupling, r²SCAN's mean masses were 8% off for the electrons of 12 semiconductors and 13% off for the holes of nine, which were mostly too light."}, "notes": ["A carrier's mass is the harmonic mean over directions.", "The distance to the next band is the least at one k-point, among the states within 0.1 eV of the edge.", "Real 4f levels, which are left out, can lie within the gap, and then take the place of a band edge.", "Coordinates of k are in the reciprocal axes of the conventional cell.", "The remaining notes are on the crystal's structure and ground state.", "Pm is calculated as trivalent, with its 4f electrons held in the core, so their moment and levels are left out. Its PAW file is pslibrary's, regenerated with an added f projector that was set by agreement with VASP."], "caution": "The crystal's structure or ground state is in some doubt; see the notes after the results.", "values": {"electron_mass_mₑ": 0.55, "electron_masses_by_direction_mₑ": {"along a": 0.37, "along c": 0.64, "along b": 0.85}, "electron_density_of_states_mass_mₑ": 0.61, "effective_density_of_conduction_states_at_300_K_per_cm3": 1.2e+19, "conduction_bottom_at": "zone-boundary point k = (0, 1, 0)", "distance_to_the_next_conduction_band_eV": 0.74, "hole_mass_mₑ": 0.59, "hole_masses_by_direction_mₑ": {"along c": 0.29, "along b": 1.1, "along a": 1.4}, "hole_density_of_states_mass_mₑ": 0.71, "effective_density_of_valence_states_at_300_K_per_cm3": 1.5e+19, "valence_top_at": "Γ", "distance_to_the_next_valence_band_eV": 0.26}, "structure": {"cell": {"a": 3.978, "b": 12.975, "c": 9.867}, "sites": [["Pm", "4c", 0, 0.2515, 0.25], ["Lu", "4a", 0, 0, 0], ["Se", "4c", 0, 0.9131, 0.25], ["Se", "8f", 0, 0.3562, 0.5632]], "relaxed_in": "r²SCAN+rVV10", "starting_structure": "a guess, made by putting other elements into another crystal's structure, and relaxing or resizing it with learned potentials"}, "ground_state": {"method": "r²SCAN+rVV10", "program": "our DFT code", "energy_above_hull_meV_per_atom": 0, "magnetic_order_without_4f_moments": "none"}, "notes_on_the_results": {"notes": ["The remaining notes are on the crystal's structure and ground state.", "Learned potentials relaxed some other structures of this formula and put them higher, and DFT didn't calculate them, so one may still be lower.", "At its size, the gap in r²SCAN+rVV10 is typically 20 to 40% too narrow, by our tests, and can be under half the real one."]}, "run_times": {"this_property": ["Our DFT code, r²SCAN+rVV10 single point with band energies, 6 runs (10 atoms, 96 k-points): from 12 s (bands at 160 k-points) to 64 s (bands at 243 k-points) on 16 vCPUs, summing to 2.4 min.", "BoltzTraP2, band interpolation and Boltzmann transport (10 atoms, 5 bands, 510 irreducible k-points): 21 s on 4 vCPUs (AMD EPYC).", "Together these used 40 vCPU-minutes."]}}